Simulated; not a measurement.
{"property": "how strain changes a point defect's energies", "host": "wurtzite GaN", "formula": "GaN", "defect": "Cd on a site of Ga paired with an interstitial F", "symbol": "Cd_Ga–F_i", "method": "Plane-wave PAW DFT, in a supercell of 300 sites with one k-point at Γ, Gaussian smearing of 0.01 eV and no symmetry, at 0 K and without vibrations, dispersion or spin–orbit coupling. Each charge starts from its own lowest site, structure and spin, which a search of many sites, rebonded shapes and random moves had found in r²SCAN and HSE06, without strain and with an older build. HSE06 relaxed the atoms to 0.005 eV/Å without strain, and to 0.01 at each strain of the series. DD-r²SCAN and r²SCAN each moved the atoms again, without strain. Each method has its own lattice and elastic constants, and its cutoff's middle is 510 eV in HSE06, 570 eV in DD-r²SCAN and 570 eV in r²SCAN. DD-r²SCAN is a dielectric-dependent global hybrid on r²SCAN, whose 18.4% of exact exchange is the inverse of r²SCAN's optical permittivity. G₀W₀ gives only the slope of the host's gap, on r²SCAN's orbitals and lattice and among 6×6×2 k-points, and warned that its gap or screening isn't converged. Each relaxed cell was searched for lower electronic states, with an open shell's net spin held. A strained one starts from the unstrained structure and magnetic order, so another form may come lower under strain. Dipoles come from the stress less the perfect supercell's, averaged over the defect's own symmetry. Charged formation energies have Kumagai and Oba's correction, with r²SCAN's static permittivity and its slope in the strain. Their dipoles take the band edge's own slope, in place of the program's estimated offset.", "known_error": "Against measurements, and as a share of their mean size, HSE06 missed the volumes of 12 dopants in Si, Ge, GaAs and diamond by 20% on average, the pressure shifts of 16 levels in Si, Ge, GaAs and InP by 19%, and the traceless dipoles of 6 defects in Si and diamond by 26%, with every clear sign right. Most of those levels' shifts are largely the band's own. No other host was checked, and so no oxide or nitride.", "definitions": "Strain and stress are positive in tension. The conventional cell's a lies along x and its b in the plane of x and y, and tensors are listed as xx, yy, zz, yz, xz and xy. The elastic dipole is minus the formation energy's slope in the strain, with the atoms' chemical potentials fixed. The relaxation volume is that energy's slope in the pressure, where 1 Å³ is 6.24 meV/GPa. It's the crystal's change of volume at a fixed number of sites. An atom's listed neighbours are only its nearest, and may leave out bonds that are over about a tenth longer. A charged defect's values depend on where its electrons go, and have the Fermi level tied to the valence band's top unless they name the conduction band. Where a strain splits either edge, dipoles and slopes take its mean, while the series takes the highest valence state and the lowest conduction one. Under biaxial strain the crystal is a film on the named plane with a free face, and under uniaxial stress a bar along the named direction with free sides, both by linear elasticity. Slopes are for the printed orientation under each equivalent plane or direction. The series takes at each sign the one that lowers the energy most, as if the defect could turn. Each charge is oriented and turned by itself, so the difference of two charges' printed slopes needn't be a level's. The values hold only for the printed form and its copies under the host's symmetry. Any form on an unlike site or along an unlike bond (basal instead of along c, or the reverse) wasn't strained, though it can lie close in energy and have slopes of the other sign.", "notes": ["At the charge 0: Another spin lay close in the search, so the spin is uncertain.", "At the charge -2: In the search this pair lay above its separated parts at every Fermi level, so it isn't bound, and would last only while they can't move.", "By the search it can also take the charge +1, at which it wasn't strained."], "host_crystal": {"space_group": "P6_3mc", "a_b_c_Å": {"HSE06": [3.185, 3.185, 5.178], "DD-r²SCAN": [3.171, 3.171, 5.157], "r²SCAN": [3.184, 3.184, 5.184]}, "volume_per_atom_Å3": {"HSE06": 11.37, "DD-r²SCAN": 11.23, "r²SCAN": 11.38}, "bulk_modulus_GPa": {"HSE06": 199, "DD-r²SCAN": 209, "r²SCAN": 196}, "elastic_constants_in_HSE06_GPa": {"C11": 368, "C12": 134, "C13": 96, "C33": 402, "C44": 101, "C66": 117}, "band_gap_eV": {"HSE06": 3.22, "DD-r²SCAN": 3.81, "r²SCAN": 2.37}, "gap_under_pressure_meV_per_GPa": {"HSE06": 38.6, "DD-r²SCAN": 37.6, "r²SCAN": 35.7, "G₀W₀": 46.2}, "dipole_to_add_per_unit_charge_for_the_conduction_band_in_HSE06_eV": [5.9, 5.9, 11.2, 0.0, 0.0, 0.0]}, "states": [{"charge": 0, "net_spin_μB": 0, "structure_in_HSE06": {"point_group_within_0.1_Å": "m", "in_words": "One Cd has 3 N at 2.12 to 2.14 Å, 1 F at 2.34 Å and 1 N at 2.35 Å, and lies 0.37 Å from a site of Ga, which in the perfect crystal has 4 neighbours at a mean 1.95 Å. One F lies between the sites, with 1 N at 1.49 Å and 1 Ga at 1.91 Å. One N has 1 F at 1.49 Å and 2 Ga at 1.90 Å, and lies 0.60 Å from a site of N, which in the perfect crystal has 4 neighbours at a mean 1.95 Å. The host's other largest moves are Ga by 0.67 Å and N by 0.38 Å.", "nearest_atoms_Å": ["Cd 1.16 -0.67 0.64", "N -0.86 0.50 0.35", "F -0.30 0.17 -0.99", "Ga -2.42 -0.58 0.53", "Ga -0.71 2.39 0.53", "Ga -0.67 0.39 -2.85", "N 0.92 -0.53 2.75", "N 2.68 0.50 -0.31", "N 0.91 -2.57 -0.31"]}, "Bader_charges_and_volumes_in_HSE06": "Cd +1.06 e and 14.5 Å³; F -0.56 e and 9.7 Å³; N -0.81 e and 11.2 Å³; the perfect host's Ga +1.69 e and 9.1 Å³; the perfect host's N -1.69 e and 13.7 Å³", "elastic_dipole_eV": {"HSE06": [20.6, 19.9, 31.3, 0.9, -1.5, -0.7], "DD-r²SCAN": [21.4, 20.5, 32.2, 1.0, -1.7, -0.7], "r²SCAN": [20.6, 19.7, 31.1, 0.9, -1.6, -0.8]}, "relaxation_volume_Å3": {"HSE06": 19.3, "DD-r²SCAN": 19.0, "r²SCAN": 19.4}, "slopes_of_the_formation_energy": {"meV_per_%_of_biaxial_strain": {"(0 0 1)": {"HSE06": -255, "DD-r²SCAN": -263, "r²SCAN": -256}}, "meV_per_%_of_strain_under_uniaxial_stress": {"[1 0 0], [0 1 0]": {"HSE06": -92, "DD-r²SCAN": -94, "r²SCAN": -92}, "[1 1 0]": {"HSE06": -76, "DD-r²SCAN": -78, "r²SCAN": -74}}}}, {"charge": -1, "net_spin_μB": 1, "structure_in_HSE06": {"point_group_within_0.04_Å": "1", "in_words": "One Cd has 3 N at 2.15 to 2.18 Å, 1 F at 2.38 Å and 1 N at 2.50 Å, and lies on a site of Ga, which in the perfect crystal has 4 neighbours at a mean 1.95 Å. One F lies between the sites, with 3 Ga at 1.98 to 2.15 Å and 3 N at 2.25 to 2.34 Å. The host's other largest moves are N by 0.47 Å and N by 0.34 Å. The largest moments, in μB, are 0.64 on N.", "nearest_atoms_Å": ["Cd -0.79 -0.34 0.82", "F 0.79 0.34 -0.82", "Ga 0.89 -1.35 -1.85", "Ga -0.72 1.42 -1.76", "N -0.71 -0.44 2.97", "Ga 2.43 1.38 -1.74", "N -2.48 -1.46 0.10", "N -0.81 1.73 0.16", "N 1.22 -1.66 0.12", "N 2.54 1.47 0.25"]}, "Bader_charges_and_volumes_in_HSE06": "Cd +1.05 e and 15.2 Å³; F -0.84 e and 8.3 Å³", "elastic_dipole_eV": {"HSE06": [19.7, 19.9, 22.0, 1.1, 1.1, 0.8], "DD-r²SCAN": [20.3, 20.5, 22.7, 1.2, 1.1, 0.8], "r²SCAN": [18.3, 19.1, 21.8, 0.9, 1.1, 1.0]}, "relaxation_volume_Å3": {"HSE06": 16.5, "DD-r²SCAN": 16.2, "r²SCAN": 16.1}, "relaxation_volume_with_the_Fermi_level_at_the_conduction_band_Å3": {"HSE06": 10.4, "DD-r²SCAN": 10.2, "r²SCAN": 10.4}, "slopes_of_the_formation_energy": {"meV_per_%_of_biaxial_strain": {"(0 0 1)": {"HSE06": -291, "DD-r²SCAN": -298, "r²SCAN": -272}}, "meV_per_%_of_strain_under_uniaxial_stress": {"[1 0 0]": {"HSE06": -98, "DD-r²SCAN": -99, "r²SCAN": -86}, "[1 1 0]": {"HSE06": -109, "DD-r²SCAN": -110, "r²SCAN": -106}, "[0 1 0]": {"HSE06": -90, "DD-r²SCAN": -92, "r²SCAN": -83}}}}, {"charge": -2, "net_spin_μB": 0, "structure_in_HSE06": {"point_group_within_0.1_Å": "m", "in_words": "One Cd has 4 N at 2.19 to 2.21 Å and 1 F at 2.53 Å, and lies on a site of Ga, which in the perfect crystal has 4 neighbours at a mean 1.95 Å. One F lies between the sites, with 3 Ga at 1.98 to 1.99 Å and 3 N at 2.32 to 2.35 Å. The host's other largest moves are N by 0.30 Å and N by 0.30 Å.", "nearest_atoms_Å": ["Cd -0.78 -0.45 0.89", "F 0.78 0.45 -0.89", "Ga 0.82 -1.37 -1.68", "Ga 2.36 1.36 -1.67", "Ga -0.78 1.39 -1.68", "N -2.58 -1.49 0.19", "N -0.80 -0.46 3.09", "N 1.00 -1.60 0.25", "N -0.88 1.67 0.25", "N 2.48 1.43 0.34"]}, "Bader_charges_and_volumes_in_HSE06": "Cd +1.03 e and 14.9 Å³; F -0.86 e and 8.1 Å³", "elastic_dipole_eV": {"HSE06": [20.0, 20.5, 23.8, 0.3, 0.5, -0.5], "DD-r²SCAN": [20.5, 21.1, 24.5, 0.3, 0.5, -0.6], "r²SCAN": [19.2, 19.8, 23.5, 0.3, 0.5, -0.6]}, "relaxation_volume_Å3": {"HSE06": 17.3, "DD-r²SCAN": 16.9, "r²SCAN": 17.0}, "relaxation_volume_with_the_Fermi_level_at_the_conduction_band_Å3": {"HSE06": 4.9, "DD-r²SCAN": 4.9, "r²SCAN": 5.6}, "slopes_of_the_formation_energy": {"meV_per_%_of_biaxial_strain": {"(0 0 1)": {"HSE06": -291, "DD-r²SCAN": -297, "r²SCAN": -279}}, "meV_per_%_of_strain_under_uniaxial_stress": {"[1 0 0], [1 1 0]": {"HSE06": -95, "DD-r²SCAN": -96, "r²SCAN": -90}, "[0 1 0]": {"HSE06": -106, "DD-r²SCAN": -109, "r²SCAN": -103}}}}], "levels": [{"transition": "(0/-1)", "above_the_valence_band_eV": {"HSE06": 0.95, "DD-r²SCAN": 0.9, "r²SCAN": 0.1}, "growth_of_its_distance_from_the_valence_band_meV_per_GPa": {"HSE06": -17, "DD-r²SCAN": -17, "r²SCAN": -21}, "growth_of_its_distance_from_the_conduction_band_meV_per_GPa": {"HSE06": 56, "DD-r²SCAN": 55, "r²SCAN": 56}}, {"transition": "(-1/-2)", "above_the_valence_band_eV": {"HSE06": 1.24, "DD-r²SCAN": 1.52, "r²SCAN": 0.82}, "growth_of_its_distance_from_the_valence_band_meV_per_GPa": {"HSE06": 4, "DD-r²SCAN": 4, "r²SCAN": 5}, "growth_of_its_distance_from_the_conduction_band_meV_per_GPa": {"HSE06": 34, "DD-r²SCAN": 33, "r²SCAN": 30}}], "agreement_of_the_methods": "Each of the defect's volumes and slopes has 3 methods. Of the 19 that aren't close to zero, they agree on every sign, and their range is a median 5% of the largest size. They agree on the order of the charges' volumes.", "series_in_HSE06": {"hydrostatic_pressure": {"volume_change_%": [-1.5, 0.0, 1.5], "pressure_GPa": [3.09, 0.0, -2.88], "band_gap_eV": [3.341, 3.225, 3.11], "charge_0": {"change_in_formation_energy_meV": [364, 0, -354], "mean_distance_from_Cd_to_its_4_nearest_N_Å": [2.18, 2.191, 2.201], "mean_distance_from_F_to_its_1_nearest_N_Å": [1.481, 1.486, 1.49]}, "charge_-1": {"change_in_formation_energy_meV": [312, 0, -304], "mean_distance_from_Cd_to_its_3_nearest_N_Å": [2.153, 2.162, 2.17], "mean_distance_from_F_to_its_3_nearest_Ga_Å": [2.062, 2.068, 2.075]}, "charge_-2": {"change_in_formation_energy_meV": [325, 0, -316], "mean_distance_from_Cd_to_its_4_nearest_N_Å": [2.193, 2.204, 2.214], "mean_distance_from_F_to_its_3_nearest_Ga_Å": [1.98, 1.984, 1.989]}, "(0/-1)_above_the_valence_band_eV": [0.901, 0.953, 1.004], "(-1/-2)_above_the_valence_band_eV": [1.254, 1.241, 1.229]}, "biaxial_strain_on_(0 0 1)": {"strain_%": [-2.0, -1.0, 0.0, 1.0, 2.0], "stress_GPa": [-9.77, -4.71, 0.0, 4.37, 8.4], "volume_change_per_unit_strain": 1.52, "band_gap_eV": [3.321, 3.282, 3.225, 3.094, 2.944], "rise_of_the_valence_top_beyond_its_mean_slope_meV": [15, 4, 0, 62, 137], "charge_0": {"change_in_formation_energy_meV": [493, 251, 0, -260, -529], "mean_distance_from_Cd_to_its_4_nearest_N_Å": [2.158, 2.174, 2.191, 2.21, 2.232], "mean_distance_from_F_to_its_1_nearest_N_Å": [1.479, 1.483, 1.486, 1.488, 1.491]}, "charge_-1": {"change_in_formation_energy_meV": [557, 284, 0, -354, -726], "mean_distance_from_Cd_to_its_3_nearest_N_Å": [2.145, 2.154, 2.162, 2.17, 2.177], "mean_distance_from_F_to_its_3_nearest_Ga_Å": [2.026, 2.046, 2.068, 2.092, 2.117]}, "charge_-2": {"change_in_formation_energy_meV": [561, 286, 0, -412, -844], "mean_distance_from_Cd_to_its_4_nearest_N_Å": [2.179, 2.191, 2.204, 2.216, 2.229], "mean_distance_from_F_to_its_3_nearest_Ga_Å": [1.96, 1.972, 1.984, 1.997, 2.009]}, "(0/-1)_above_the_valence_band_eV": [1.017, 0.987, 0.953, 0.858, 0.756], "(-1/-2)_above_the_valence_band_eV": [1.245, 1.242, 1.241, 1.183, 1.122]}, "uniaxial_stress_along_[1 0 0]_unless_another_is_named": {"strain_%": [-1.0, 0.0, 1.0], "stress_GPa": [-3.15, 0.0, 3.02], "volume_change_per_unit_strain": 0.52, "band_gap_eV": [3.206, 3.225, 3.166], "rise_of_the_valence_top_beyond_its_mean_slope_meV": [39, 0, 36], "charge_0": {"direction": ["[1 1 0]", null, "[1 0 0]"], "change_in_formation_energy_meV": [74, 0, -96], "mean_distance_from_Cd_to_its_4_nearest_N_Å": [2.185, 2.191, 2.197], "mean_distance_from_F_to_its_1_nearest_N_Å": [1.485, 1.486, 1.487]}, "charge_-1": {"direction": ["[0 1 0]", null, "[1 1 0]"], "change_in_formation_energy_meV": [48, 0, -145], "mean_distance_from_Cd_to_its_3_nearest_N_Å": [2.16, 2.162, 2.165], "mean_distance_from_F_to_its_3_nearest_Ga_Å": [2.06, 2.068, 2.074]}, "charge_-2": {"direction": ["[1 0 0]", null, "[0 1 0]"], "change_in_formation_energy_meV": [17, 0, -176], "mean_distance_from_Cd_to_its_4_nearest_N_Å": [2.199, 2.204, 2.208], "mean_distance_from_F_to_its_3_nearest_Ga_Å": [1.981, 1.984, 1.99]}, "(0/-1)_above_the_valence_band_eV": [0.928, 0.953, 0.904], "(-1/-2)_above_the_valence_band_eV": [1.21, 1.241, 1.21]}}, "run_times": ["HSE06 relaxation and search for lower states of the perfect supercell, in the DFT code (300 atoms): 44 s on one H100.", "HSE06 relaxation and search for lower states, in the DFT code, 3 runs (301 atoms): 49 to 58 s each on one H100.", "HSE06 relaxations and searches for lower states under strain of the perfect supercell, in the DFT code, 5 runs (300 atoms): 83 to 145 s each on one H200.", "HSE06 relaxations and searches for lower states under strain, in the DFT code, 3 runs (301 atoms): 338 to 395 s each on one H100.", "DD-r²SCAN relaxation and search for lower states of the perfect supercell, in the DFT code (300 atoms): 58 s on one H200.", "DD-r²SCAN relaxation and search for lower states, in the DFT code, 3 runs (301 atoms): 70 to 73 s each on one H100.", "r²SCAN relaxation and search for lower states of the perfect supercell, in the DFT code (300 atoms): 103 s on 32 vCPUs (AMD EPYC).", "r²SCAN relaxation and search for lower states, in the DFT code, 3 runs (301 atoms): 152 to 344 s each on 32 vCPUs (AMD EPYC 9755)."]}